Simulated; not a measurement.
{"formula": "LaAl8", "space_group": "I4/mmm", "property": "plasma frequency and Fermi velocity", "method": {"name": "r²SCAN", "program": "The DFT code and BoltzTraP2 26.3.1", "known_error": "In our tests on 28 metals, its plasma frequencies missed the measured ones by 13% in the median and were mostly too high, most of all in the magnets Fe and FeSn, at 1.7 and 2.6 times the measured."}, "notes": ["BoltzTraP2 interpolated the bands from 780 irreducible k-points. The sums over the Fermi surface are at 300 K, without spin–orbit coupling. The plasma frequency is Drude's, unscreened. All electrons are taken to have one mean free path λ, which isn't calculated. Correlations that make electrons heavier are left out."], "structure": {"cell": {"a": 8.903, "c": 4.285}, "sites": [["La", "2a", 0, 0, 0], ["Al", "8h", 0.3134, 0.3134, 0], ["Al", "8i", 0.3501, 0, 0]], "relaxed_in": "r²SCAN", "starting_structure": "a guess, made by putting other elements into a known structure and scaling its cell"}, "values": {"plasma_frequency_eV": 6.39, "rms_fermi_velocity_1e5_m_per_s": 8.59, "resistivity_times_mean_free_path_1e-16_ohm_m2": 11.1, "lowest_plasma_frequency_eV": 6.18, "highest_plasma_frequency_eV": 6.81, "resistivity_times_mean_free_path_along_best_axis_1e-16_ohm_m2": 10.5, "resistivity_times_mean_free_path_along_worst_axis_1e-16_ohm_m2": 11.4}, "ground_state": {"method": "r²SCAN", "program": "dft", "energy_above_hull_meV_per_atom": 154, "magnetic_order": "none"}, "notes_on_the_results": {"notes": ["The plasma frequency is 6.18 eV in the ab plane and 6.81 along c, with a root mean square of 6.39. On their own k-mesh, these sums have 0.40 states per eV and atom at the Fermi level.", "The resistivity times λ is 11.4 × 10⁻¹⁶ Ω m² in the ab plane and 10.5 along c, with a harmonic mean of 11.1."]}, "run_times": {"this_property": ["r²SCAN single point with band energies (9 atoms, 320 k-points, bands at 78 k-points): 5 s on 4 vCPUs (AMD EPYC).", "r²SCAN single point with band energies, 6 runs (9 atoms, 320 k-points): from 3 s (bands at 120 k-points) to 11 s (bands at 320 k-points) on 16 vCPUs, summing to 48 s.", "BoltzTraP2, band interpolation and Boltzmann transport, 4 runs (9 atoms, 6 bands): from 11 s (78 irreducible k-points) to 16 s (780 irreducible k-points) on 4 vCPUs (Intel Xeon), summing to 54 s.", "Together these used 17 vCPU-minutes."]}}